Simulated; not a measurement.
{"series": "The (30-31) twin boundary in WC type crystals", "what_changes": "the crystal", "about": "These values are gathered from the members' own records, and the series may have further members that aren't given here. A pair of members is compared in the methods that have both. The methods disagree on it if two put it in opposite orders, each by more than any stated margin, and it's otherwise too close to tell if one is within that margin. Signs are counted likewise. A percentage is null where the mean size is within the margin. Agreement between methods doesn't show that they're right.", "quantities": [{"quantity": "the boundary's energy, in J/m²"}, {"quantity": "the work of separation, in J/m²"}, {"quantity": "the excess volume, in Å³/Å²", "methods_and_checks": ["DFT at 0 K in the DFT code, on the lowest form that a search with potentials found, but for any that was set aside. r²SCAN relaxed it, and PBEsol and RPBE are single points, scaled to their own bulk volumes. The boundary has the crystal's own composition. The parted faces keep the boundary's repeat, with no larger reconstruction, and may keep part of the boundary. A larger repeat or a further search may find a weaker cut. Our energies of conducting compounds' boundaries have no lab check, as we found no usable measurement."], "members": [{"member": "MoP", "r²SCAN": 0.3}, {"member": "TaN", "r²SCAN": 0.67}, {"member": "WC", "r²SCAN": 0.23}]}]}